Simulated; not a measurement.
{"series": "Adsorption of NH3 on fluorinated SiO₂, beyond DFT", "what_changes": "its form and face", "about": "These values are gathered from the members' own records, and the series may have further members that aren't given here. A pair of members is compared in the methods that have both. The methods disagree on it if two put it in opposite orders, each by more than any stated margin, and it's otherwise too close to tell if one is within that margin. Signs are counted likewise. A percentage is null where the mean size is within the margin. Agreement between methods doesn't show that they're right.", "quantities": [{"quantity": "adsorption energy, in eV", "methods_and_checks": ["Plane-wave PAW DFT, with one adsorbate in a periodic slab's cell. A learned potential proposed the poses, r²SCAN+rVV10 relaxed the best, and the other functionals took its lowest structure, which they relaxed again on metals and left as it was elsewhere, so another form may be lower in them. Each value is for the lowest structure found in which the adsorbate stays whole, counted from the clean slab and the free adsorbate, and is negative for binding. A member that reacted in every start, or in effect in its lowest structure, is missing. Reactions weren't searched for and no barrier was calculated, so a member with no remark on a lower product may be only metastable too. Members can also differ in their cell, as each one's coverage shows, and unlike surfaces in their slab's thickness and in how fully they're ended. The methods beyond DFT are single points on r²SCAN+rVV10's structures. The RPA takes the whole slab and PBEsol's orbitals, and rSE adds renormalised single excitations. A CCSD(T)-corrected value is RPA+rSE's on the slab, or failing that r²SCAN+rVV10's, plus CCSD(T)'s difference from it on a capped cluster."], "members": [{"member": "α-quartz SiO₂(0001) with 9.7 F per nm²", "note": "0.7 per nm²; N bonded to the surface's Si at 2.04 Å, hydrogen-bonded; in r²SCAN+rVV10 its class is unchecked against measurements; in CCSD(T) its class is unchecked against measurements", "CCSD(T)-corrected": -0.56, "RPA+rSE": -0.63, "RPA": -0.5, "r²SCAN+rVV10": -0.67, "rev-vdW-DF2": -0.6, "RPBE-D3": -0.48, "HSE06-D3": -0.62, "ωB97M-V": -0.63}, {"member": "α-cristobalite SiO₂(101) with 4.9 F per nm²", "note": "0.6 per nm²; no bond to the surface; in r²SCAN+rVV10 its class is unchecked against measurements; in CCSD(T) its class is unchecked against measurements", "CCSD(T)-corrected": -0.28, "RPA+rSE": -0.3, "RPA": -0.24, "r²SCAN+rVV10": -0.34, "rev-vdW-DF2": -0.28, "RPBE-D3": -0.28, "HSE06-D3": -0.31, "ωB97M-V": -0.33}, {"member": "amorphous SiO₂ with 4.1 F per nm²", "note": "0.7 per nm²; N bonded to the surface's Si at 2.03 Å, hydrogen-bonded; counted from a metastable form of the clean slab; in r²SCAN+rVV10 its class is unchecked against measurements; in CCSD(T) its class is unchecked against measurements", "CCSD(T)-corrected": -0.53, "RPA+rSE": -0.59, "RPA": -0.47, "r²SCAN+rVV10": -0.6, "rev-vdW-DF2": -0.55, "RPBE-D3": -0.45, "HSE06-D3": -0.58, "ωB97M-V": -0.57}], "agreement": {"margin": 0.05, "all methods": {"on_each_member's_sign": {"agree": 3, "disagree": 0}, "on_each_pair's_order": {"agree": 2, "disagree": 0, "too_close_to_tell": 1}}, "RPA+rSE against CCSD(T)-corrected": {"on_each_member's_sign": {"agree": 3, "disagree": 0}, "on_each_pair's_order": {"agree": 2, "disagree": 0, "too_close_to_tell": 1}, "mean_difference": -0.05, "mean_absolute_difference_as_percent_of_the_mean_size": 10.9, "mean_absolute_difference_in_changes_between_members_as_percent_of_their_mean_size": 17.9}, "RPA against CCSD(T)-corrected": {"on_each_member's_sign": {"agree": 3, "disagree": 0}, "on_each_pair's_order": {"agree": 2, "disagree": 0, "too_close_to_tell": 1}, "mean_difference": 0.0533, "mean_absolute_difference_as_percent_of_the_mean_size": 11.7, "mean_absolute_difference_in_changes_between_members_as_percent_of_their_mean_size": 7.1}, "r²SCAN+rVV10 against CCSD(T)-corrected": {"on_each_member's_sign": {"agree": 3, "disagree": 0}, "on_each_pair's_order": {"agree": 2, "disagree": 0, "too_close_to_tell": 1}, "mean_difference": -0.08, "mean_absolute_difference_as_percent_of_the_mean_size": 17.5, "mean_absolute_difference_in_changes_between_members_as_percent_of_their_mean_size": 17.9}, "rev-vdW-DF2 against CCSD(T)-corrected": {"on_each_member's_sign": {"agree": 3, "disagree": 0}, "on_each_pair's_order": {"agree": 2, "disagree": 0, "too_close_to_tell": 1}, "mean_difference": -0.02, "mean_absolute_difference_as_percent_of_the_mean_size": 4.4, "mean_absolute_difference_in_changes_between_members_as_percent_of_their_mean_size": 14.3}, "RPBE-D3 against CCSD(T)-corrected": {"on_each_member's_sign": {"agree": 3, "disagree": 0}, "on_each_pair's_order": {"agree": 2, "disagree": 0, "too_close_to_tell": 1}, "mean_difference": 0.0533, "mean_absolute_difference_as_percent_of_the_mean_size": 11.7, "mean_absolute_difference_in_changes_between_members_as_percent_of_their_mean_size": 28.6}, "HSE06-D3 against CCSD(T)-corrected": {"on_each_member's_sign": {"agree": 3, "disagree": 0}, "on_each_pair's_order": {"agree": 2, "disagree": 0, "too_close_to_tell": 1}, "mean_difference": -0.0467, "mean_absolute_difference_as_percent_of_the_mean_size": 10.2, "mean_absolute_difference_in_changes_between_members_as_percent_of_their_mean_size": 10.7}, "ωB97M-V against CCSD(T)-corrected": {"on_each_member's_sign": {"agree": 3, "disagree": 0}, "on_each_pair's_order": {"agree": 2, "disagree": 0, "too_close_to_tell": 1}, "mean_difference": -0.0533, "mean_absolute_difference_as_percent_of_the_mean_size": 11.7, "mean_absolute_difference_in_changes_between_members_as_percent_of_their_mean_size": 10.7}}}]}